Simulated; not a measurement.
{"material": "P2₁/m Zn₃Mo₂O₉(001) on Pm-3m K₃OI(100)", "family": "junctions of semiconductors and insulators", "design": {"substrate": "K3OI", "film": "Zn3Mo2O9", "fit": 1}, "method": "One abrupt interface between two stoichiometric slabs in vacuum, at 0 K, with the film strained to the substrate. Indices are on the axes of each space group's standard setting. Each crystal was relaxed beforehand in r²SCAN+rVV10 in VASP. The learned potential PET-MAD ranked its faces and endings, and with D3 chose the arrangement, and but for magnetic metals and some other magnets set the film's thinning and inner displacements and each slab's far face, which DFT holds as they are. r²SCAN+rVV10 in our DFT code (PAW, 480 eV, dipole correction) relaxed up to 6 Å on each side of the interface, and the same atoms of each slab alone, for up to three pairs of endings. The values are those of the pair with the highest work of separation less the cost of its two cuts, which is the potential's less what the bare slabs gain in DFT. Band edges are those of the unstrained bulk crystals in HSE06, plus any spin–orbit shift from r²SCAN in VASP, lined up by the atoms' potentials in each slab's middle, and followed to the interface along any field there.", "check_against_measurements": {"summary": "The valence offsets were compared with published measurements on 103 pairs, whatever face was measured, and the conduction offsets on 40, many of them derived from measured gaps. They were 0.91 and 0.93 eV off (root mean square). Half of the valence offsets were within 0.38 eV, but 19 missed by over 1 eV, and the worst by 3.9 eV. Sorted afterwards, those with a face that is said to be made neutral by a partly filled plane, or with a warning of a field, did no better than predicting no change, and those with a gap of over 6 eV were about 1.2 eV off. The work and the dipole are unchecked. About a fifth of the library was added after this comparison: most of its magnets, ordered alloys and semimetals, every crystal of over 24 atoms, and those with Pr, Nd or a noble gas.", "properties": {"valence offset": {"bar": "missed, with a mean error in a change of 0.92 eV, against a bar of 0.35 and 1.76 for predicting no change", "least_change_taken_as_resolved": "0.95 eV"}, "conduction offset": {"bar": "missed, with a mean error in a change of 0.70 eV, against a bar of 0.35 and 1.42 for predicting no change", "least_change_taken_as_resolved": "0.95 eV"}}}, "warnings": ["Only those faces of Zn₃Mo₂O₉ that have small cells were tried, so it may have one of lower energy.", "Nothing tests how far the two crystals would react in time, or whether this interface could be grown. Other faces, endings or oxygen contents can give very different values."], "substrate": {"formula": "K3OI", "space_group": "Pm-3m", "lattice_lengths_A": [5.258, 5.258, 5.258], "face": "(100)", "cells_in_the_ending": 1, "outer_planes_before_relaxing": "K₂O, KI at 2.6 Å", "on_the_relaxed_bare_face": "each element's outermost atom lies at a depth of 0.0 Å for K, 0.2 Å for O and 2.7 Å for I", "hse06_gap_eV": 2.36, "r2scan_rvv10_gap_without_spin_orbit_coupling_eV": 1.57, "spin_orbit_coupling_included": true, "bare_ionisation_energy_eV": 3.18, "bare_electron_affinity_eV": 0.82}, "film": {"formula": "Zn3Mo2O9", "space_group": "P2_1/m", "lattice_lengths_A": [7.721, 7.091, 8.348], "face": "(001)", "cells_in_the_ending": 1, "outer_planes_before_relaxing": "O, Zn₂O₄ at 0.4 Å, Mo₂O at 0.9 Å, O₂ at 2.4 Å", "on_the_relaxed_bare_face": "each element's outermost atom lies at a depth of 0.0 Å for O, 0.7 Å for Zn and 0.9 Å for Mo", "note": "The lattice lengths are the unstrained crystal's, and the bare levels the strained film's.", "hse06_gap_eV": 4.4, "r2scan_rvv10_gap_without_spin_orbit_coupling_eV": 3.17, "spin_orbit_coupling_included": true, "bare_ionisation_energy_eV": 7.78, "bare_electron_affinity_eV": 3.38}, "fit": "1 cell of Zn₃Mo₂O₉(001) on 2 of K₃OI(100), with [100] along [011], in 55.3 Å² and 124 atoms; the film is strained by +4.9% and −3.7% in the plane and −0.8% along its normal", "values": {"valence_offset_eV": -1.85, "conduction_offset_eV": 0.2, "work_of_separation_J_per_m2": 2.0, "shortest_distance_across_A": 1.84, "interface_dipole_eV": 2.75, "alignment": "straddling (type I), with the lower conduction edge in K₃OI and the higher valence edge in K₃OI"}, "standard_errors": {}, "definitions": {"valence_offset_eV": "The film's valence edge less the substrate's.", "conduction_offset_eV": "The film's conduction edge less the substrate's.", "work_of_separation_J_per_m2": "The energy to part the interface into two relaxed slabs, with the film still strained.", "shortest_distance_across_A": "The shortest distance between an atom of the substrate and one of the film.", "interface_dipole_eV": "How far joining raises the film's levels against the substrate's, from where a common vacuum level puts them."}, "search": ["the learned potential PET-MAD, with D3's dispersion, relaxed 48 placings of 6 pairs of endings, and has a work of separation of 1.97 J/m² for this one", "K₃OI ends, before relaxing and in one cell of its face, in K₂O, KI at 2.6 Å", "Zn₃Mo₂O₉ ends, before relaxing and in one cell of its face, in O, Zn₂O₄ at 0.4 Å, Mo₂O at 0.9 Å, O₂ at 2.4 Å"], "other_endings": ["in the same DFT with Zn₃Mo₂O₉ ending in O₂, Mo₂O at 1.9 Å, Zn₂O₄ at 2.4 Å, O at 2.8 Å (the cut goes through a plane of O₃, and leaves it partly filled, with O₂), which ranks 0.12 J/m² behind: valence offset −1.89 eV, conduction offset +0.16 eV, dipole +4.22 eV and work of separation 1.79 J/m², with a bare ionisation energy of 9.28 eV for Zn₃Mo₂O₉ and Zn–O nearest across (its joined cell's furthest atom, of O, moved 0.57 Å)", "in the same DFT with Zn₃Mo₂O₉ ending in Zn₂O₂, O at 1.2 Å, Zn₂O₄ at 1.6 Å, Mo₂O at 2.1 Å, which ranks 0.60 J/m² behind: valence offset −2.30 eV, conduction offset −0.25 eV, dipole +1.83 eV and work of separation 1.41 J/m², with a bare ionisation energy of 7.31 eV for Zn₃Mo₂O₉ and Zn–O nearest across (its joined cell's furthest atom, of Zn, moved 1.76 Å; less sure, for a rearranged joined cell and the start of a reaction or of mixing)"], "bonding": "shortest distance across 1.84 Å (Zn–O, the film's atom first); contacts within 1.17 times their covalent radii and 0.7 Å of both atoms' shortest: Zn–O 3.6 per nm² at 1.84–1.87 Å, O–K 19.9 per nm² at 2.48–3.01 Å", "structure": {"cell_A": [[5.258, 5.258, 0.0], [-5.258, 5.258, 0.0], [0.0, 0.0, 53.76]], "symbols": "K I K K O K I K K O K I K K O K I K K O K I K K O K I K K O K I K K O K I K K O O Zn Zn O O O O Zn O O Zn O Mo Mo O O O O Mo Mo O Zn O O Zn O O O O Zn Zn O O O O Zn O O Zn O Mo Mo O O O O Mo Mo O Zn O O Zn O O O O Zn Zn O O O O Zn O O Zn O Mo Mo O O O O Mo Mo O Zn O O Zn O O O", "substrate_atoms": 40, "positions_from_the_learned_potential_A": [[-2.63, 7.89, 6.59], [5.25, 5.26, 6.68], [0.01, 2.64, 9.17], [-2.63, 5.26, 9.18], [-2.62, 7.89, 9.12], [-2.63, 7.89, 11.77], [0.0, 0.0, 11.77], [0.0, 2.63, 14.4], [-2.63, 5.26, 14.4], [-2.63, 7.89, 14.4], [-2.63, 7.89, 17.03], [0.0, 0.0, 17.03], [0.0, 2.63, 19.66], [-2.63, 5.26, 19.66], [-2.63, 7.89, 19.66], [2.57, 2.64, 22.29], [5.23, 5.23, 22.15], [0.02, 3.17, 25.13], [-3.05, 5.33, 24.92], [2.55, 2.59, 24.8], [-2.63, 2.63, 6.59], [-0.0, 5.26, 6.68], [0.01, 7.89, 9.17], [2.62, 5.26, 9.18], [-2.62, 2.63, 9.12], [2.63, 7.89, 11.77], [0.0, 5.26, 11.77], [-0.0, 7.89, 14.4], [2.63, 5.26, 14.4], [2.63, 7.89, 14.4], [2.63, 7.89, 17.03], [0.0, 5.26, 17.03], [-0.0, 7.89, 19.66], [2.63, 5.26, 19.66], [2.63, 7.89, 19.66], [-2.57, 2.69, 22.36], [0.02, 5.25, 22.13], [0.03, 7.47, 24.8], [2.99, 5.44, 24.97], [-2.59, 2.76, 25.02], [1.14, 6.03, 47.17], [0.18, 7.7, 47.01], [2.8, 5.07, 47.01], [-0.78, 9.37, 47.11], [-1.1, 3.8, 46.12], [1.94, 3.67, 45.73], [-1.21, 6.83, 45.72], [0.24, 5.13, 45.76], [3.55, 6.34, 45.52], [1.44, 8.44, 45.52], [-0.04, 10.11, 45.52], [-3.95, 6.19, 45.49], [-2.12, 2.77, 45.14], [-2.76, 7.38, 45.05], [0.31, 5.18, 43.83], [-0.41, 9.73, 43.66], [-1.8, 3.09, 43.44], [-2.68, 7.46, 43.3], [0.42, 5.32, 42.09], [-0.11, 10.04, 41.96], [1.58, 6.6, 41.78], [-2.25, 2.59, 41.64], [-0.55, 1.2, 41.53], [-3.67, 4.46, 41.54], [-2.5, 7.66, 41.41], [1.01, 3.81, 41.35], [-1.13, 5.8, 41.37], [-1.11, 8.94, 41.02], [-1.65, 3.22, 39.94], [-2.47, 5.05, 39.89], [0.16, 2.42, 39.9], [-3.28, 6.87, 39.85], [1.42, 6.43, 38.76], [-0.69, 1.03, 38.43], [-3.8, 4.31, 38.41], [-2.42, 2.43, 38.38], [0.88, 3.64, 38.26], [-1.26, 5.63, 38.24], [-2.69, 7.51, 38.15], [-1.25, 8.75, 38.01], [0.43, 5.32, 37.83], [-0.1, 10.03, 37.7], [-2.36, 2.51, 36.48], [-3.05, 7.09, 36.31], [0.72, 5.61, 36.11], [0.02, 10.19, 35.95], [-2.23, 2.67, 34.73], [-2.76, 7.39, 34.6], [-1.07, 3.95, 34.42], [0.36, 5.2, 34.27], [2.06, 3.8, 34.16], [-1.07, 7.06, 34.18], [0.1, 10.26, 34.05], [3.61, 6.41, 33.99], [1.47, 8.41, 34.01], [-3.76, 6.29, 33.66], [0.95, 5.83, 32.57], [0.14, 7.66, 32.53], [2.77, 5.03, 32.53], [-0.68, 9.48, 32.48], [-1.23, 3.77, 31.4], [1.95, 3.76, 30.83], [-1.28, 7.01, 31.1], [0.24, 4.95, 31.06], [3.34, 6.33, 30.99], [1.31, 8.38, 30.82], [0.1, 10.12, 30.88], [-3.94, 6.26, 30.42], [-2.25, 2.71, 30.44], [-2.69, 7.47, 30.17], [-0.18, 5.22, 29.22], [4.56, 4.66, 29.14], [-1.9, 2.83, 28.72], [-2.32, 7.5, 28.43], [0.36, 5.55, 27.59], [0.01, 10.27, 27.56], [0.99, 7.19, 27.45], [-2.61, 2.95, 26.89], [-0.34, 1.35, 26.92], [-3.51, 4.74, 27.44], [2.78, 2.79, 26.62], [1.64, 4.44, 27.07], [-0.86, 5.39, 26.33], [-0.77, 9.2, 26.38]], "relaxed_positions_A": [[-2.63, 7.89, 6.59], [5.25, 5.26, 6.68], [0.01, 2.64, 9.17], [-2.63, 5.26, 9.18], [-2.62, 7.89, 9.12], [-2.63, 7.89, 11.77], [0.0, 0.0, 11.77], [0.0, 2.63, 14.4], [-2.63, 5.26, 14.4], [-2.63, 7.89, 14.4], [-2.63, 7.89, 17.03], [0.0, 0.0, 17.03], [0.0, 2.63, 19.66], [-2.63, 5.26, 19.66], [-2.63, 7.89, 19.66], [2.59, 2.64, 22.26], [5.23, 5.24, 22.18], [0.02, 3.15, 25.08], [-3.02, 5.32, 24.9], [2.56, 2.58, 24.82], [-2.63, 2.63, 6.59], [-0.0, 5.26, 6.68], [0.01, 7.89, 9.17], [2.62, 5.26, 9.18], [-2.62, 2.63, 9.12], [2.63, 7.89, 11.77], [0.0, 5.26, 11.77], [0.0, 7.89, 14.4], [2.63, 5.26, 14.4], [2.63, 7.89, 14.4], [2.63, 7.89, 17.03], [0.0, 5.26, 17.03], [0.0, 7.89, 19.66], [2.63, 5.26, 19.66], [2.63, 7.89, 19.66], [-2.58, 2.68, 22.3], [0.03, 5.25, 22.15], [0.03, 7.48, 24.79], [2.99, 5.43, 24.95], [-2.58, 2.75, 25.04], [1.13, 6.04, 47.18], [0.16, 7.7, 47.02], [2.79, 5.08, 47.02], [-0.79, 9.38, 47.12], [-1.12, 3.81, 46.13], [1.93, 3.68, 45.74], [-1.22, 6.84, 45.74], [0.23, 5.14, 45.77], [3.54, 6.35, 45.54], [1.43, 8.44, 45.54], [-0.06, 10.12, 45.54], [-3.96, 6.2, 45.5], [-2.14, 2.78, 45.15], [-2.77, 7.39, 45.06], [0.3, 5.19, 43.85], [-0.43, 9.74, 43.67], [-1.81, 3.1, 43.45], [-2.69, 7.47, 43.31], [0.41, 5.33, 42.1], [-0.12, 10.05, 41.97], [1.56, 6.61, 41.79], [-2.26, 2.6, 41.65], [-0.56, 1.21, 41.54], [-3.69, 4.47, 41.55], [-2.51, 7.67, 41.42], [0.99, 3.81, 41.37], [-1.14, 5.81, 41.39], [-1.12, 8.95, 41.03], [-1.67, 3.23, 39.95], [-2.48, 5.06, 39.9], [0.15, 2.43, 39.91], [-3.29, 6.88, 39.86], [1.41, 6.43, 38.78], [-0.7, 1.04, 38.44], [-3.82, 4.32, 38.42], [-2.44, 2.44, 38.39], [0.87, 3.65, 38.27], [-1.28, 5.64, 38.25], [-2.7, 7.52, 38.16], [-1.26, 8.75, 38.02], [0.42, 5.33, 37.84], [-0.11, 10.04, 37.71], [-2.37, 2.52, 36.49], [-3.06, 7.1, 36.32], [0.71, 5.62, 36.12], [0.01, 10.2, 35.96], [-2.24, 2.68, 34.74], [-2.77, 7.4, 34.61], [-1.09, 3.96, 34.43], [0.34, 5.21, 34.29], [2.04, 3.81, 34.18], [-1.08, 7.07, 34.19], [0.09, 10.27, 34.06], [3.6, 6.42, 34.0], [1.46, 8.41, 34.02], [-3.77, 6.3, 33.67], [0.94, 5.84, 32.59], [0.13, 7.66, 32.54], [2.76, 5.04, 32.55], [-0.69, 9.49, 32.5], [-1.24, 3.78, 31.41], [1.95, 3.76, 30.86], [-1.3, 6.99, 31.12], [0.22, 4.97, 31.06], [3.33, 6.33, 31.01], [1.29, 8.38, 30.84], [0.06, 10.13, 30.88], [-3.97, 6.27, 30.42], [-2.27, 2.71, 30.46], [-2.7, 7.47, 30.19], [-0.17, 5.21, 29.22], [4.55, 4.67, 29.14], [-1.91, 2.83, 28.74], [-2.32, 7.5, 28.45], [0.37, 5.54, 27.58], [0.01, 10.28, 27.56], [1.0, 7.17, 27.44], [-2.6, 2.95, 26.91], [-0.33, 1.36, 26.92], [-3.51, 4.74, 27.44], [2.78, 2.78, 26.64], [1.65, 4.43, 27.07], [-0.87, 5.37, 26.33], [-0.76, 9.2, 26.38]], "largest_force_eV_per_A": 0.041}, "run_times": ["structure search with the learned potential PET-MAD and D3 (124 atoms): 486 s on 16 vCPUs (AMD EPYC).", "r²SCAN+rVV10 potentials and edges of a bulk crystal in our DFT code, 2 runs (5 to 28 atoms): 9 s each on 16 vCPUs (AMD EPYC).", "HSE06 band edges of a bulk crystal in our DFT code (5 atoms): 16 s on 16 vCPUs (Intel Xeon).", "HSE06 band edges of a bulk crystal in our DFT code (28 atoms): 12 s on 60 vCPUs (AMD EPYC).", "r²SCAN+rVV10 relaxation of a slab in our DFT code, 7 runs (40 to 124 atoms): 38 to 397 s each on 16 vCPUs (AMD EPYC, Intel Xeon).", "r²SCAN+rVV10 single point of a slab in our DFT code, 7 runs (40 to 124 atoms): 89 to 303 s each on 16 vCPUs (AMD EPYC, Intel Xeon)."]}